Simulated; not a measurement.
{"formula": "K2TcO4", "space_group": "C2/m", "property": "magnetic ordering temperature, exchange couplings and magnons", "method": {"name": "r²SCAN fit to collinear orders' energies, with a classical Monte Carlo", "program": "The DFT code and UppASD 6.0.2", "known_error": "On insulators in our tests, it came within a quarter of the measured ordering temperature for 8 of 17, and was mostly too high."}, "notes": ["The couplings are from the energies of collinear orders, with the relaxed crystal held. 16 runs were made, in cells of up to 28 atoms. The k-meshes have 36 to 72 points.", "The Curie–Weiss temperature is much rougher than an ordering temperature, and can have the wrong sign where couplings compete.", "A coupling's neighbours are the number of such pairs that an atom of its first site has, on average.", "With the same couplings, quantum spins S would have mean-field and Curie–Weiss temperatures (S + 1)/S times as large as these classical ones.", "The remaining notes are on the crystal's structure and ground state.", "r²SCAN can choose the wrong magnetic order, or give one to a crystal that really has none."], "caution": "Some of these results are doubtful; see the notes after them.", "structure": {"cell": {"a": 12.445, "b": 6.06, "c": 7.441, "beta": 116.22}, "sites": [["K", "4i", 0.0129, 0, 0.2357], ["K", "4i", 0.3445, 0, 0.2478], ["Tc", "4i", 0.3225, 0, 0.7713], ["O", "4i", 0.1647, 0, 0.6319], ["O", "4i", 0.4149, 0, 0.6468], ["O", "8j", 0.1444, 0.2538, 0.0869]], "relaxed_in": "r²SCAN", "starting_structure": "a guess, made by putting other elements into another crystal's structure, and relaxing or resizing it with learned potentials"}, "values": {"neel_temperature_K": null, "mean_field_temperature_K": 8.3, "curie_weiss_temperature_K": -13, "model_keeps_the_order": true, "magnon_bandwidth_meV": 5.1, "fastest_magnon_speed_km_per_s": 3.5, "mean_spins_with_what_they_induce_μB": {"Tc": 1.0}, "chief_couplings": [{"pair": "Tc–Tc", "distance_Å": 4.22, "neighbours": 1, "spins": "opposed", "J_meV": -0.62}, {"pair": "Tc–Tc", "distance_Å": 4.72, "neighbours": 2, "spins": "half opposed", "J_meV": -0.02}, {"pair": "Tc–Tc", "distance_Å": 5.43, "neighbours": 2, "spins": "half opposed", "J_meV": -0.3}, {"pair": "Tc–Tc", "distance_Å": 6.06, "neighbours": 2, "spins": "opposed", "J_meV": -0.76}, {"pair": "Tc–Tc", "distance_Å": 6.92, "neighbours": 4, "spins": "half opposed", "J_meV": -0.14}]}, "ground_state": {"method": "r²SCAN", "program": "dft", "energy_above_hull_meV_per_atom": 0, "magnetic_order": "antiferromagnetic"}, "notes_on_the_results": {"notes": ["They are fitted to E = −Σ J e·e over pairs of unit vectors, so a positive J favours parallel spins. There are 7 couplings, out to 7.2 Å, which take in those of longer bonds. Of the couplings, 2 are too small to tell from none, and taken as none. The fit misses the energies by 0.01 meV per spin, where those energies span 2.8 meV per spin.", "All of one atom's couplings add up to: Tc +2.14 meV. In such a sum each counts as positive where it favours this order. In the model, parallel spins lie 2.7 meV per spin above this order, with the structure held.", "This order isn't quite stable in the model, but cooling it in UppASD finds nothing that is lower by a thousandth of its energy.", "In a classical Monte Carlo (UppASD) it orders at 0.46 K, against 8.3 K in mean field. In two directions or three the order has next to no stiffness against a slow twist, since its couplings are weak there, or cancel. The Monte Carlo's figure then rests on what little holds the order together, and on the shape of the sample that was simulated, so it isn't given as a value. Whether and where the real crystal orders would also depend on quantum fluctuations and on the anisotropy, which is left out.", "The magnons are from linear spin-wave theory without anisotropy. The long waves' speed in the slowest direction couldn't be settled.", "The remaining notes are on the crystal's structure and ground state.", "Without a U, the gap in r²SCAN of a compound with moments on an open d shell can be several times too narrow."]}, "run_times": {"this_property": ["r²SCAN single point, 14 runs (28 atoms, spin-polarised): from 7 s (36 k-points) to 21 s (40 k-points) on 16 vCPUs, summing to 3.6 min.", "r²SCAN single point, 2 runs (14 atoms, 72 k-points, spin-polarised): 33 to 58 s each on 4 vCPUs (Intel Xeon).", "UppASD, classical Heisenberg Monte Carlo temperature scan with the model's ground state and spin waves (4 spins and 22 couplings per cell, supercells of some thousands of spins): 25 s on 16 vCPUs (AMD EPYC).", "Together these used 71 vCPU-minutes."]}}